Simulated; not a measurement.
{"material": "Pm-3m LuMg(110) on Fm-3m SrF₂(111)", "family": "metals on semiconductors and insulators", "design": {"substrate": "SrF2", "film": "LuMg", "fit": 1}, "method": "One abrupt interface between two stoichiometric slabs in vacuum, at 0 K, with the film strained to the substrate. Indices are on the axes of each space group's standard setting. Each crystal was relaxed beforehand in r²SCAN+rVV10 in VASP. The learned potential PET-MAD ranked its faces and endings, and with D3 chose the arrangement, and but for magnetic metals and some other magnets set the film's thinning and inner displacements and each slab's far face, which DFT holds as they are. r²SCAN+rVV10 in our DFT code (PAW, 480 eV, dipole correction) relaxed up to 6 Å on each side of the interface, and the same atoms of each slab alone, for up to three pairs of endings. The values are those of the pair with the highest work of separation less the cost of its two cuts, which is the potential's less what the bare slabs gain in DFT. Band edges are those of the unstrained bulk crystals in HSE06, plus any spin–orbit shift from r²SCAN in VASP, lined up by the atoms' potentials in each slab's middle, and followed to the interface along any field there.", "check_against_measurements": {"summary": "The barriers were compared with published measurements on 249 pairs, whatever face was measured and with a pair's two barriers related by its measured gap, and were 0.45 eV off for electrons and 0.53 for holes (root mean square), with the largest misses on wide gaps. Their differences between two substrates under one metal beat predicting none, though for electrons only narrowly without the gaps of over 5 eV, but those between two metals on one substrate didn't: they were 0.44 eV off against 0.38, though 70% of those measured at 0.2 eV or more had the right sign. The works were compared with those of 62 pairs, mostly from liquid drops on ceramics or glass and then raised by 28% (the median by which the solid metals' calculated surface energies exceed their liquids' measured surface tensions), and were 0.76 J/m² too high on average, most of all on nitrides, SiC and diamond, and their differences were worse than predicting none (1.04 against 0.54 J/m²). The dipole is unchecked. Where two metals' barriers were calculated to differ by 0.65 eV or more, the measured difference was typically a third of that, so a ranking of metals is the calculation's, and may not hold in real contacts. The 25 electron barriers that were calculated at 0.6 eV or less, with 1.5 eV or more for holes, were 0.5 eV too low on average. About a fifth of the library was added after this comparison: most of its magnets, ordered alloys and semimetals, every crystal of over 24 atoms, and those with Pr, Nd or a noble gas. Eleven electron barriers with those metals, seven of them Cr's, were then 0.77 eV off, or 0.43 without Cr on BN, which was 2.2 eV too low. Three more were stopped unfinished.", "properties": {"electron barrier": {"bar": "missed, with an error in a change of substrate of 0.63 eV, against a bar of 0.40 and 1.31 for predicting no change", "least_change_taken_as_resolved": "0.65 eV"}, "hole barrier": {"bar": "missed, with an error in a change of substrate of 0.80 eV, against a bar of 0.40 and 1.71 for predicting no change", "least_change_taken_as_resolved": "0.8 eV"}}, "failed": {"a barrier's change between two metals on one substrate": "an error of 0.44 eV, against a bar of 0.40 and 0.38 for predicting no change", "work of separation": "an error in a change of 1.04 J/m², against a bar of 0.45 and 0.54 for predicting no change"}}, "known_limit": "Against measurements of liquid metals on crystals with a gap, this method's works of separation did worse than predicting no change. They are those of ideal, clean faces, and can be many times the measured ones, above all on diamond, SiC and nitrides. Where our DFT code holds a lanthanide's 4f shell in the core, it uses pslibrary's PAW files with an added f projector. That projector was set by agreement with VASP, so a repeat in VASP isn't wholly independent. Our DFT code often warns that a k-mesh, which is shifted off Γ, lacks the crystal's symmetry. For 107 bulk crystals with that warning, the HSE06 gaps were within 0.1 eV of VASP's. Its effect on the slabs is untested.", "warnings": ["The 4f electrons of Lu are held in the core, as for a trivalent atom, by pslibrary's PAW files with an added f projector that was set by agreement with VASP.", "Nothing tests how far the two crystals would react in time, or whether this interface could be grown. Other faces, endings or oxygen contents can give very different values."], "caution": "Some of these results are doubtful; see the notes after them.", "substrate": {"formula": "SrF2", "space_group": "Fm-3m", "lattice_lengths_A": [5.774, 5.774, 5.774], "face": "(111)", "cells_in_the_ending": 1, "outer_planes_before_relaxing": "F, Sr at 0.8 Å, F at 1.7 Å", "on_the_relaxed_bare_face": "each element's outermost atom lies at a depth of 0.0 Å for F and 0.8 Å for Sr", "hse06_gap_eV": 9.07, "r2scan_rvv10_gap_without_spin_orbit_coupling_eV": 7.5, "spin_orbit_coupling_included": true, "bare_ionisation_energy_eV": 9.41, "bare_electron_affinity_eV": 0.34}, "film": {"formula": "LuMg", "space_group": "Pm-3m", "lattice_lengths_A": [3.71, 3.71, 3.71], "face": "(110)", "cells_in_the_ending": 1, "outer_planes_before_relaxing": "LuMg, LuMg at 2.6 Å", "on_the_relaxed_bare_face": "each element's outermost atom lies at a depth of 0.0 Å for Mg and 0.5 Å for Lu", "note": "The lattice lengths are the unstrained crystal's, and the bare levels the strained film's.", "bare_work_function_eV": 3.96}, "fit": "4 cells of LuMg(110) on 5 of SrF₂(111), with [001] along [1-21], in 72.2 Å² and 130 atoms; the film is strained by −2.7% and −4.7% in the plane and +1.9% along its normal", "values": {"electron_barrier_eV": 1.88, "hole_barrier_eV": 7.19, "work_of_separation_J_per_m2": 0.8, "shortest_distance_across_A": 2.12, "interface_dipole_eV": 1.75}, "standard_errors": {}, "definitions": {"electron_barrier_eV": "The substrate's conduction edge less the Fermi level.", "hole_barrier_eV": "The Fermi level less the substrate's valence edge.", "work_of_separation_J_per_m2": "The energy to part the interface into two relaxed slabs, with the film still strained.", "shortest_distance_across_A": "The shortest distance between an atom of the substrate and one of the film.", "interface_dipole_eV": "How far joining raises the film's levels against the substrate's, from where a common vacuum level puts them."}, "search": ["the learned potential PET-MAD, with D3's dispersion, relaxed 32 placings, and has a work of separation of 0.98 J/m² for this one", "SrF₂ ends, before relaxing and in one cell of its face, in F, Sr at 0.8 Å, F at 1.7 Å", "LuMg ends, before relaxing and in one cell of its face, in LuMg, LuMg at 2.6 Å"], "other_endings": [], "bonding": "shortest distance across 2.12 Å (Lu–F, the film's atom first); contacts within 1.17 times their covalent radii and 0.7 Å of both atoms' shortest: Lu–F 5.5 per nm² at 2.12–2.15 Å, Mg–Sr 4.2 per nm² at 3.67–3.85 Å", "structure": {"cell_A": [[0.0, 7.072, 0.0], [-10.207, -3.536, 0.0], [0.0, 0.0, 44.8]], "symbols": "F Sr F F Sr F F Sr F F Sr F F Sr F F Sr F F Sr F F Sr F F Sr F F Sr F F Sr F F Sr F F Sr F F Sr F F Sr F F Sr F F Sr F F Sr F F Sr F F Sr F F Sr F F Sr F F Sr F F Sr F F Sr F F Sr F F Sr F F Sr F F Sr F F Sr F Lu Mg Lu Mg Lu Mg Lu Mg Lu Mg Lu Mg Lu Mg Lu Mg Lu Mg Lu Mg Lu Mg Lu Mg Lu Mg Lu Mg Lu Mg Lu Mg Lu Mg Lu Mg Lu Mg Lu Mg", "substrate_atoms": 90, "positions_from_the_learned_potential_A": [[-8.16, 0.0, 6.59], [-6.12, 1.18, 7.4], [-8.16, 2.36, 8.24], [-6.12, 1.18, 9.88], [-8.17, 2.36, 10.72], [-8.17, -0.0, 11.56], [-8.17, 2.36, 13.22], [-8.17, -0.0, 14.06], [-6.12, 1.18, 14.89], [-8.17, -0.0, 16.56], [-6.12, 1.18, 17.39], [-8.17, 2.36, 18.22], [-6.12, 1.18, 19.89], [-8.17, 2.37, 20.66], [-8.15, -0.02, 21.55], [-8.14, 2.42, 23.19], [-8.25, -0.02, 23.94], [-6.75, 1.36, 25.25], [-4.08, 0.0, 6.59], [-2.04, 1.18, 7.4], [-4.08, 2.36, 8.24], [-2.04, 1.18, 9.88], [-4.08, 2.36, 10.72], [-4.08, -0.0, 11.56], [-4.08, 2.36, 13.22], [-4.08, -0.0, 14.06], [-2.04, 1.18, 14.89], [-4.08, -0.0, 16.56], [-2.04, 1.18, 17.39], [-4.08, 2.36, 18.22], [-2.04, 1.18, 19.89], [-4.1, 2.36, 20.66], [-4.12, 0.03, 21.62], [-4.13, 2.37, 23.39], [-4.04, 0.0, 24.08], [-2.11, 1.22, 25.1], [-6.12, 3.54, 6.59], [-4.08, 4.71, 7.4], [-6.12, -1.18, 8.24], [-4.08, 4.72, 9.88], [-6.13, -1.18, 10.72], [-6.12, 3.54, 11.56], [-6.12, -1.18, 13.22], [-6.12, 3.54, 14.06], [-4.08, 4.71, 14.89], [-6.12, 3.54, 16.56], [-4.08, 4.71, 17.39], [-6.12, -1.18, 18.22], [-4.08, 4.71, 19.89], [-6.11, -1.18, 20.66], [-6.09, 3.56, 21.61], [-6.06, -1.18, 23.39], [-6.18, 3.52, 24.05], [-3.29, 4.99, 25.33], [-10.2, -3.53, 6.59], [-8.16, -2.36, 7.4], [-10.2, -1.18, 8.24], [-8.16, -2.36, 9.88], [-0.0, 2.36, 10.72], [0.0, 0.0, 11.56], [-10.21, -1.18, 13.22], [0.0, 0.0, 14.06], [-8.17, -2.36, 14.89], [0.0, 0.0, 16.56], [-8.17, -2.36, 17.39], [-10.21, -1.18, 18.22], [-8.17, -2.36, 19.89], [-0.0, 2.33, 20.64], [-10.21, 3.52, 21.57], [-10.21, -1.29, 23.21], [-0.0, 7.02, 24.06], [-8.07, -2.31, 25.09], [-2.04, 3.54, 6.59], [-10.2, 1.18, 7.4], [-2.04, 5.89, 8.24], [-10.21, 1.18, 9.88], [-2.04, 5.89, 10.72], [-2.04, 3.54, 11.56], [-2.04, 5.89, 13.22], [-2.04, 3.54, 14.06], [-0.0, 4.71, 14.89], [-2.04, 3.54, 16.56], [0.0, 4.71, 17.39], [-2.04, 5.89, 18.22], [0.0, 4.71, 19.89], [-2.04, 5.91, 20.66], [-2.06, 3.52, 21.55], [-2.07, 5.97, 23.18], [-1.96, 3.52, 23.94], [-0.0, 4.7, 24.6], [-7.58, 1.38, 37.81], [-5.04, -0.39, 38.21], [-5.02, 1.37, 35.49], [-7.57, -0.4, 35.26], [-7.57, 1.37, 32.74], [-5.01, -0.4, 32.74], [-5.01, 1.37, 30.12], [-7.56, -0.39, 30.02], [-7.45, 1.4, 27.34], [-5.05, -0.43, 27.64], [-2.48, 1.38, 37.81], [-10.14, 3.14, 38.21], [-10.12, -2.17, 35.49], [-2.47, -0.4, 35.26], [-2.46, 1.37, 32.74], [-10.12, 3.14, 32.74], [-10.12, -2.15, 30.07], [-2.46, -0.4, 30.05], [-2.41, 1.37, 27.32], [-10.12, 3.02, 27.65], [-7.58, -2.16, 37.81], [-5.04, 3.14, 38.21], [-5.02, 4.9, 35.49], [-7.57, 3.14, 35.26], [-7.57, -2.16, 32.74], [-5.01, 3.14, 32.74], [-5.02, 4.9, 30.14], [-7.57, 3.14, 30.03], [-7.67, -2.17, 27.3], [-5.02, 3.17, 27.61], [-2.48, 4.91, 37.81], [-10.14, -0.39, 38.21], [-10.12, 1.37, 35.49], [-2.47, 3.14, 35.26], [-2.46, 4.91, 32.74], [-10.12, -0.4, 32.74], [-10.12, 1.36, 30.16], [-2.46, 3.14, 30.03], [-2.55, 4.94, 27.38], [-10.13, -0.28, 27.53]], "relaxed_positions_A": [[-8.16, 0.0, 6.59], [-6.12, 1.18, 7.4], [-8.16, 2.36, 8.24], [-6.12, 1.18, 9.88], [-8.17, 2.36, 10.72], [-8.17, 0.0, 11.56], [-8.17, 2.36, 13.22], [-8.17, 0.0, 14.06], [-6.12, 1.18, 14.89], [-8.17, 0.0, 16.56], [-6.12, 1.18, 17.39], [-8.17, 2.36, 18.22], [-6.12, 1.18, 19.89], [-8.19, 2.36, 20.75], [-8.11, -0.04, 21.49], [-8.01, 2.53, 23.23], [-8.29, -0.03, 23.88], [-6.59, 1.27, 25.09], [-4.08, 0.0, 6.59], [-2.04, 1.18, 7.4], [-4.08, 2.36, 8.24], [-2.04, 1.18, 9.88], [-4.08, 2.36, 10.72], [-4.08, 0.0, 11.56], [-4.08, 2.36, 13.22], [-4.08, 0.0, 14.06], [-2.04, 1.18, 14.89], [-4.08, 0.0, 16.56], [-2.04, 1.18, 17.39], [-4.08, 2.36, 18.22], [-2.04, 1.18, 19.89], [-4.1, 2.34, 20.7], [-4.14, 0.04, 21.6], [-4.08, 2.39, 23.3], [-4.16, 0.05, 24.14], [-2.18, 1.25, 25.09], [-6.12, 3.54, 6.59], [-4.08, 4.71, 7.4], [-6.12, -1.18, 8.24], [-4.08, 4.72, 9.88], [-6.13, -1.18, 10.72], [-6.12, 3.54, 11.56], [-6.12, -1.18, 13.22], [-6.12, 3.54, 14.06], [-4.08, 4.71, 14.89], [-6.12, 3.54, 16.56], [-4.08, 4.71, 17.39], [-6.12, -1.18, 18.22], [-4.08, 4.71, 19.89], [-6.1, -1.19, 20.7], [-6.07, 3.56, 21.59], [-6.09, -1.17, 23.28], [-6.04, 3.57, 24.1], [-3.43, 4.89, 25.18], [-10.2, -3.53, 6.59], [-8.16, -2.36, 7.4], [-10.2, -1.18, 8.24], [-8.16, -2.36, 9.88], [-0.0, 2.36, 10.72], [0.0, 0.0, 11.56], [-10.21, -1.18, 13.22], [0.0, 0.0, 14.06], [-8.17, -2.36, 14.89], [0.0, 0.0, 16.56], [-8.17, -2.36, 17.39], [-10.21, -1.18, 18.22], [-8.17, -2.36, 19.89], [0.0, 2.37, 20.71], [-10.2, 3.56, 21.5], [-10.2, -1.46, 23.24], [0.0, 6.91, 24.04], [-7.97, -2.26, 25.06], [-2.04, 3.54, 6.59], [-10.2, 1.18, 7.4], [-2.04, 5.89, 8.24], [-10.21, 1.18, 9.88], [-2.04, 5.89, 10.72], [-2.04, 3.54, 11.56], [-2.04, 5.89, 13.22], [-2.04, 3.54, 14.06], [0.0, 4.71, 14.89], [-2.04, 3.54, 16.56], [0.0, 4.71, 17.39], [-2.04, 5.89, 18.22], [0.0, 4.71, 19.89], [-2.02, 5.9, 20.75], [-2.09, 3.5, 21.5], [-2.19, 6.09, 23.21], [-1.9, 3.5, 23.89], [0.0, 4.68, 23.11], [-7.59, 1.4, 37.96], [-5.04, -0.37, 38.36], [-5.03, 1.4, 35.64], [-7.58, -0.37, 35.41], [-7.57, 1.4, 32.89], [-5.02, -0.37, 32.89], [-4.97, 1.4, 30.35], [-7.55, -0.31, 29.95], [-7.35, 1.4, 27.09], [-5.03, -0.38, 27.82], [-2.49, 1.4, 37.96], [-10.15, 3.17, 38.36], [-10.13, -2.14, 35.64], [-2.47, -0.37, 35.41], [-2.47, 1.4, 32.89], [-10.12, 3.17, 32.89], [-10.12, -2.12, 30.16], [-2.47, -0.42, 29.99], [-2.34, 1.39, 27.21], [-10.11, 2.95, 27.68], [-7.59, -2.13, 37.96], [-5.04, 3.17, 38.36], [-5.03, 4.93, 35.64], [-7.58, 3.16, 35.41], [-7.57, -2.14, 32.89], [-5.02, 3.17, 32.89], [-5.06, 4.93, 30.36], [-7.57, 3.11, 29.95], [-7.72, -2.16, 27.17], [-5.04, 3.18, 27.79], [-2.49, 4.94, 37.96], [-10.15, -0.37, 38.36], [-10.13, 1.4, 35.64], [-2.47, 3.16, 35.41], [-2.47, 4.93, 32.89], [-10.12, -0.37, 32.89], [-10.12, 1.39, 30.39], [-2.48, 3.22, 29.98], [-2.67, 4.94, 27.16], [-10.12, -0.15, 27.52]], "largest_force_eV_per_A": 0.023}, "notes_on_the_results": {"warnings": ["The joined cell has rearranged, moving an atom of F in SrF₂ by 1.8 Å, and another search could end elsewhere."]}, "run_times": ["structure search with the learned potential PET-MAD and D3 (130 atoms): 190 s on 16 vCPUs (AMD EPYC).", "r²SCAN+rVV10 potentials and edges of a bulk crystal in our DFT code (3 atoms): 8 s on 16 vCPUs (Intel Xeon).", "HSE06 band edges of a bulk crystal in our DFT code (3 atoms): 9 s on 16 vCPUs (Intel Xeon).", "r²SCAN+rVV10 relaxation of a slab in our DFT code, 3 runs (40 to 130 atoms): 88 to 3,826 s each on 16 vCPUs (Intel Xeon).", "r²SCAN+rVV10 single point of a slab in our DFT code, 2 runs (40 to 130 atoms): 103 to 3,359 s each on 16 vCPUs (Intel Xeon).", "r²SCAN+rVV10 relaxation of a slab in our DFT code (90 atoms): 59 s on 16 vCPUs (Intel Xeon).", "r²SCAN+rVV10 single point of a slab in our DFT code (90 atoms): 161 s on 16 vCPUs (Intel Xeon)."]}